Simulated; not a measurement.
{"film": "amorphous In–Si–Zn oxide (In:Si:Zn = 3:1:2)", "defect": "an oxygen vacancy", "series": "Oxygen vacancies in amorphous In–Si–Zn oxide (In:Si:Zn = 3:1:2), from site to site", "method": "Plane-wave PAW DFT in our DFT code, at the one k-point (¼, ¼, ¼) and at the film's own fixed lattice. r²SCAN found the structures, with the middle of a smooth cutoff at 330 eV in the searches and then at 540 eV. HSE06, DD-PBE0 and HISS are single points at those structures, at 510 eV. DD-PBE0 has 1/ε∞ = 0.282 of exact exchange, by the film's calculated ε∞, and HISS is a double range-separated hybrid. An even number of electrons was relaxed without spin, and then tested for a lower magnetic state in r²SCAN, but in the hybrids only at saddles with a narrow gap. \"HSE06, relaxed\" is no single point, but has each structure converged again in HSE06. At each charge DFT relaxed starting structures about the site, and for a full shell that stayed there a learned potential proposed more. The lowest form at the site was taken, which needn't be the lowest in the cell. Where hops were searched, it then settled, step by step, into any lower minimum that it reaches with its electrons kept, either over less than 0.2 eV or, if that minimum is no hop away, by a way no higher than its lowest hop. Values are for the settled form unless they say otherwise. A vacancy lies at that O site of the perfect film which is left over when all O are matched to those by the least movement, so it can move while trapped electrons stay on some of the same metals. An ionised one often settles at another site, and its main level then includes that move. Annealing, which wasn't done, would let an ionised one find lower sites and the glass close up further about it, and so raise its levels. Where no other start held two electrons, some moved metals or an O by 1 to 3 Å to make room for them, and how fast such a form arises is unknown. A hop moves an O or H by over 1.5 Å to another site, or changes what an H is bonded to. It keeps any trapped electrons at every minimum and saddle on its way, and in r²SCAN has a barrier back of at least 0.15 eV. Its barrier is r²SCAN's highest saddle over the start, with no zero-point energy or correction for images. Where it has several, those within 0.1 eV of that one were tested too, and some lower ones, as where its prefactor is large. Its rate adds the waiting time over any of them that lengthens the wait by a quarter or more in some method. An untested one may still be the slowest. A rate is along that one way, and counts no time in any minimum but the start. A hop's end may fall further. A single hop may be undone, so these aren't the activation energies of diffusion. Climbing-image nudged elastic bands (NEBs) ran towards the likeliest neighbouring minima. A saddle was sought at each hump, and any that converged was relaxed down both sides, until saddles, or NEBs with no hump, joined the two ends, or a few rounds had run. The lowest hops found are given, with each sort of end in turn. Rates are from harmonic transition-state theory with quantum modes and no thermal expansion, times Skodje and Truhlar's tunnelling factor for a parabolic barrier. A prefactor is one saddle's rate divided by exp(−barrier/kT), so it includes the zero-point energy, which the barrier leaves out. Every method's rate has r²SCAN's prefactor, in which any other mode within 15 cm⁻¹ of zero counts as 15. The modes are the whole cell's, at the lower cutoff. Structures and charges are r²SCAN's. A metal counts as bonded to O and to H within 2.65 and 2.45 Å for In, 2.15 and 1.95 Å for Si and 2.5 and 2.25 Å for Zn. A bond to O is broken or made if it passes that by 0.15 Å on both sides. Coordinates are in Å from the O, the vacant site, the H or the middle of two H.", "film's_making": "The film is modelled by 6 cubic and periodic cells of 145 atoms, with no surface and no hydrogen of their own. They're fully oxidised (In at +3, Si at +4, Zn at +2), so no cation dopes them, and they have no carriers. A learned potential cooled each from a melt, at 30 K/ps from 1,900 to 700 K, at no pressure. Its cations began mixed at random, and cells so small can't show whether they would separate. r²SCAN relaxed the cells to zero pressure, though a cube keeps a shear stress, mostly of 1 to 2 GPa, and aged them: it put a vacancy (neutral, and +2) or a proton at each O, or a hydride beside each metal atom, relaxed, undid that and relaxed again, and kept forms that were over 0.04 eV lower with no O–O or metal–metal bond. A wider search can still find lower ones. A sputtered or ALD film isn't made so, and its structure may differ.", "known_errors": "A random sample of defects was repeated, across some tens of amorphous oxides of In or Sn with various other cations. At the same structures, 55 r²SCAN barriers differed in VASP by 0.04 eV (root mean square; 5% of their mean). Against the RPA at the same structures, 227 barriers differed by 14% of their mean in r²SCAN, 8% in HSE06, 7% in DD-PBE0 and 18% in HISS (root mean squares). On average r²SCAN's were 7% lower, and HISS's 7% higher. The following tests are of the same methods in amorphous In–Ga–Zn oxides, and not in this film. At 34 sites r²SCAN's search was repeated with twice the effort and another seed. Of their 50 lowest barriers, 37 stayed within 0.05 eV. The rest moved by a median of 24%, and three several-fold, mostly as the defect began in another form. At the full cutoff and with opposite finite differences, 12 hops' r²SCAN prefactors moved by 0.08 of a decade (root mean square; 20%), but the harmonic approximation itself wasn't tested. Converged again in cells eight times as large, in r²SCAN at the lower cutoff, 61 barriers moved by 0.10 eV (root mean square; 12% of their mean), and most where the defect rearranges the film widely. Nine more had saddles whose filled level lay over r²SCAN's conduction edge or within 0.3 eV of it, and at least four of those ionised. Even with their electrons kept at the defect, the nine fell by 25% on average (17% in HSE06 at those structures), and two by over 75%. ", "lab_check": "Nothing that this method gives for defects in this film has been checked against measurements. Against six measured amorphous oxides with Sn or Mg, HSE06's gaps were on average 31% too narrow, and HISS's and DD-PBE0's 12 and 15% off (root mean squares). What follows is of the same method in oxides of In, Ga and Zn alone. We found no measured barrier or rate that is known to be this defect's, so these values are unchecked. Models of films' anneals and transistors' drift that were built on like calculations have missed their tests against measurements.", "cell": {"atoms": "In30 Si10 Zn20 O85", "side_Å": 12.24, "film's_density_g/cm³": 5.81}, "site": "cell 3, site 73 (InSiZn), an O that was chosen at random, apart from its cell's others", "charges": [{"charge": "+2", "start": {"vacant_O_site_in_the_perfect_film,_which_isn't_the_chosen_one": {"its_metals_(and_how_many_O_each_has)": "Zn at 2.01 Å (4 O), In at 2.09 Å (5 O), In at 2.19 Å (5 O), In at 2.23 Å (6 O)", "Bader_charge_e": -1.28, "electron's_potential_energy_over_the_mean_at_O_eV": -0.12}}, "search": "29 relaxations at neighbouring places, 83 NEBs and 80 saddles", "hops": [{"hop": "the vacancy moves", "saddles_on_the_way": 2, "at_the_highest": "a rearrangement on the way", "film's_change": {"furthest_move": "O by 1.53 Å", "move_over_0.5_Å": "4 O, 2 Zn and 1 In", "bonds_broken": "2 In–O and 3 Zn–O", "bonds_made": "2 In–O and 5 Zn–O"}, "saddle": {"its_unstable_mode_moves_most": "O", "moving_O's_metals": "Si at 1.62 Å (4 O), In at 2.14 Å (6 O)", "atoms_within_3.5_Å_of_the_moving_O_xyz": "O 0.00 0.00 0.00; Si 1.39 0.81 0.15; In -0.99 -1.73 0.77; Zn 1.45 -1.84 -0.95; O 1.20 2.25 -0.56; Zn -1.88 1.40 1.25; O 2.64 -0.07 -0.58; O 1.86 1.12 1.66; Zn 0.05 1.90 -2.04; O 0.89 -1.93 1.94; O -2.47 -0.29 1.77; O -1.52 1.11 -2.52; O -2.57 -1.70 -0.72; O -0.16 -3.12 -0.62; O -3.23 1.16 -0.32", "imaginary_wavenumber_cm⁻¹": 164}, "end": {"metals_about_the_emptied_site": "InZn2"}, "end_over_the_start_eV": {"r²SCAN": -0.02, "HSE06": 0.15, "DD-PBE0": 0.17, "HISS": 0.3}, "barrier_eV": {"r²SCAN": 0.4, "HSE06": 0.54, "DD-PBE0": 0.57, "HISS": 0.69, "HSE06, relaxed": 0.53}, "barrier's_range_across_methods": {"eV": 0.29, "percent_of_their_mean": 53}, "zero-point_change_eV": -0.06, "other_saddles_that_slow_it": [{"over_r²SCAN's_highest_eV": {"r²SCAN": -0.17, "HSE06": -0.27, "DD-PBE0": -0.29, "HISS": -0.41}, "imaginary_wavenumber_cm⁻¹": 68, "zero-point_change_eV": -0.01, "prefactor_THz": {"100 °C": 12.0, "250 °C": 13.0, "400 °C": 13.0}}], "rates": {"100 °C": {"prefactor_THz": 130.0, "log10_of_the_rate_per_second": {"r²SCAN": 8.6, "HSE06": 6.8, "DD-PBE0": 6.5, "HISS": 4.8, "HSE06, relaxed": 6.9}, "range_in_decades": 3.9}, "250 °C": {"prefactor_THz": 100.0, "log10_of_the_rate_per_second": {"r²SCAN": 10.1, "HSE06": 8.8, "DD-PBE0": 8.6, "HISS": 7.3, "HSE06, relaxed": 8.9}, "range_in_decades": 2.7}, "400 °C": {"prefactor_THz": 93.0, "log10_of_the_rate_per_second": {"r²SCAN": 10.8, "HSE06": 9.9, "DD-PBE0": 9.7, "HISS": 8.8, "HSE06, relaxed": 9.9}, "range_in_decades": 2.0}}, "notes": ["At the end, relaxing in HSE06 led to another structure, with a move of 0.8 Å, so that has no value.", "Its rates count the other saddle given too, while the barrier and the prefactor beside them are those of r²SCAN's highest alone. A height over it is from single points at both saddles, as the search left them, with spin tested only at a narrow gap. Relaxed HSE06 takes HSE06's."]}, {"hop": "the vacancy moves", "saddles_on_the_way": 2, "film's_change": {"furthest_move": "O by 2.79 Å", "move_over_0.5_Å": "6 O and 2 Zn", "bonds_broken": "4 In–O and 3 Zn–O", "bonds_made": "3 In–O and 5 Zn–O"}, "saddle": {"its_unstable_mode_moves_most": "O", "moving_O's_metals": "Zn at 1.99 Å (4 O), In at 2.03 Å (5 O), In at 2.08 Å (5 O)", "atoms_within_3.5_Å_of_the_moving_O_xyz": "O 0.00 0.00 0.00; Zn 1.85 0.67 -0.24; In -1.14 0.20 1.66; In -0.20 -1.45 -1.47; O 1.09 0.57 -2.21; O -2.45 -1.10 0.80; O 1.33 2.48 -0.12; O -0.18 -1.53 2.48; O 2.85 -0.79 0.28; In 0.11 2.50 -1.78; O -2.05 -0.84 -2.28; In 1.90 -1.73 1.88; O -0.21 1.71 2.83; O -0.74 -3.23 -0.36", "imaginary_wavenumber_cm⁻¹": 80}, "end": {"metals_about_the_emptied_site": "In4"}, "end_over_the_start_eV": {"r²SCAN": 0.46, "HSE06": 0.58, "DD-PBE0": 0.59, "HISS": 0.72}, "barrier_eV": {"r²SCAN": 0.97, "HSE06": 1.09, "DD-PBE0": 1.1, "HISS": 1.2, "HSE06, relaxed": 1.1}, "barrier's_range_across_methods": {"eV": 0.23, "percent_of_their_mean": 21}, "zero-point_change_eV": -0.01, "rates": {"100 °C": {"prefactor_THz": 8.4, "log10_of_the_rate_per_second": {"r²SCAN": -0.2, "HSE06": -1.8, "DD-PBE0": -2.0, "HISS": -3.3, "HSE06, relaxed": -1.9}, "range_in_decades": 3.1}, "250 °C": {"prefactor_THz": 8.6, "log10_of_the_rate_per_second": {"r²SCAN": 3.6, "HSE06": 2.4, "DD-PBE0": 2.3, "HISS": 1.4, "HSE06, relaxed": 2.4}, "range_in_decades": 2.2}, "400 °C": {"prefactor_THz": 8.7, "log10_of_the_rate_per_second": {"r²SCAN": 5.7, "HSE06": 4.8, "DD-PBE0": 4.7, "HISS": 4.0, "HSE06, relaxed": 4.7}, "range_in_decades": 1.7}}, "notes": ["At the end, relaxing in HSE06 led to another structure, with a move of 0.6 Å, so that has no value."]}, {"hop": "the vacancy moves", "saddles_on_the_way": 3, "at_the_highest": "a rearrangement on the way", "film's_change": {"furthest_move": "O by 3.70 Å", "move_over_0.5_Å": "9 O, 2 Zn and 2 In", "bonds_broken": "8 In–O and 4 Zn–O", "bonds_made": "8 In–O and 5 Zn–O"}, "saddle": {"its_unstable_mode_moves_most": "O", "moving_O's_metals": "In at 2.01 Å (5 O), In at 2.09 Å (6 O), Zn at 2.43 Å (4 O)", "atoms_within_3.5_Å_of_the_moving_O_xyz": "O 0.00 0.00 0.00; In 1.60 -1.01 0.68; In -2.00 0.21 0.55; Zn 0.14 2.16 1.11; O -1.14 2.25 -0.43; O -0.92 1.08 2.32; O 2.90 0.46 -0.31; O 0.64 -1.80 2.45; Si -0.47 2.46 -1.94; O -2.30 -1.70 1.38; O 1.05 2.09 -2.18; O 2.20 -2.35 -0.86; O -0.11 -3.48 -0.06", "imaginary_wavenumber_cm⁻¹": 118}, "end": {"metals_about_the_emptied_site": "In3"}, "end_over_the_start_eV": {"r²SCAN": 0.29, "HSE06": 0.33, "DD-PBE0": 0.3, "HISS": 0.26, "HSE06, relaxed": 0.32}, "barrier_eV": {"r²SCAN": 1.39, "HSE06": 1.5, "DD-PBE0": 1.5, "HISS": 1.6, "HSE06, relaxed": 1.52}, "barrier's_range_across_methods": {"eV": 0.21, "percent_of_their_mean": 14}, "zero-point_change_eV": 0.0, "other_saddles_that_slow_it": [{"over_r²SCAN's_highest_eV": {"r²SCAN": 0.0, "HSE06": -0.03, "DD-PBE0": -0.04, "HISS": -0.09}, "imaginary_wavenumber_cm⁻¹": 69, "zero-point_change_eV": 0.03, "prefactor_THz": {"100 °C": 0.086, "250 °C": 0.096, "400 °C": 0.1}}], "rates": {"100 °C": {"prefactor_THz": 0.42, "log10_of_the_rate_per_second": {"r²SCAN": -7.8, "HSE06": -9.1, "DD-PBE0": -9.0, "HISS": -10.0, "HSE06, relaxed": -9.3}, "range_in_decades": 2.2}, "250 °C": {"prefactor_THz": 0.43, "log10_of_the_rate_per_second": {"r²SCAN": -2.4, "HSE06": -3.4, "DD-PBE0": -3.3, "HISS": -3.9, "HSE06, relaxed": -3.5}, "range_in_decades": 1.5}, "400 °C": {"prefactor_THz": 0.43, "log10_of_the_rate_per_second": {"r²SCAN": 0.6, "HSE06": -0.2, "DD-PBE0": -0.1, "HISS": -0.6, "HSE06, relaxed": -0.3}, "range_in_decades": 1.2}}, "notes": ["Its rates count the other saddle given too, while the barrier and the prefactor beside them are those of r²SCAN's highest alone. A height over it is from single points at both saddles, as the search left them, with spin tested only at a narrow gap. Relaxed HSE06 takes HSE06's."]}]}, {"charge": "0", "start": {"vacant_O_site_in_the_perfect_film": {"its_metals_(and_how_many_O_each_has)": "Si at 1.66 Å (4 O), Zn at 1.91 Å (4 O), In at 2.40 Å (6 O)", "Bader_charge_e": -1.53, "electron's_potential_energy_over_the_mean_at_O_eV": -0.35}, "trapped_electrons": {"of_the_highest_filled_level": "Zn with 3 O has 19% (and gains 0.44 e), In with 5 O has 13% (and gains 0.41 e), In with 5 O has 7% (and gains 0.22 e)", "closest_of_those_metals": "Zn–In at 2.88 Å, against 3.13 in the perfect film"}}, "search": "13 relaxations at neighbouring places, 16 NEBs and 20 saddles", "ionising": "It can give electrons to the conduction band. In r²SCAN the lowest such way found has its top 0.09 eV over the start. That is only an upper bound, and has no rate, since the band lies well over its true edge at this k-point.", "hops": "None with a converged saddle and its electrons trapped all the way was found within about 3.5 eV, which doesn't show that there is none.", "notes": ["The search went on past any minimum in which its electrons stayed on the same two metals, or in the same lone pair of a Sn, Sb or Ge, and counted that as its own site."]}], "note_on_the_runs": "A run of rough relaxations has up to four, with the time of all and the steps of the longest.", "run_times": ["rough r²SCAN relaxations of a search, in our DFT code, 15 runs (144 atoms): 45 to 2,705 s each on 4 vCPUs (AMD EPYC, Intel Xeon).", "rough r²SCAN bands, with their saddles and descents, in our DFT code, 99 runs (144 atoms): 152 to 4,133 s each on 4 vCPUs (AMD EPYC, Intel Xeon).", "r²SCAN saddle search and single point, in our DFT code, 4 runs (144 atoms): 139 to 490 s each on 8 vCPUs (AMD EPYC, Intel Xeon).", "single points in HSE06, DD-PBE0, HISS, with the search for lower states, in our DFT code, 6 runs (144 atoms): 33 to 65 s each on one H100.", "HSE06 saddle search and single point, in our DFT code, 3 runs (144 atoms): 29 to 37 s each on one H100.", "r²SCAN relaxation and single point, in our DFT code, 3 runs (144 atoms): 123 to 439 s each on 8 vCPUs (AMD EPYC, Intel Xeon).", "HSE06 relaxation and single point, in our DFT code, 3 runs (144 atoms): 21 to 39 s each on one H100.", "the whole cell's rough r²SCAN force constants, by finite differences, in our DFT code, 6 runs (144 atoms): 114 to 150 s each on one H100.", "single points in r²SCAN, HSE06, DD-PBE0, HISS, with the search for lower states, in our DFT code, 4 runs (144 atoms): 37 to 42 s each on one H100."]}